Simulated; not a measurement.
{"formula": "Ca5Nb4O15", "space_group": "P-3m1", "property": "surface energy and band edges", "of": {"face": "(1 0 -1 3)", "termination": "half a plane of O, with 2 O at 0.23 Å, 2 O at 0.42 Å and O at 1.01 Å beneath it as cut"}, "method": {"name": "r²SCAN on a slab", "program": "dft"}, "notes": ["The cut leaves half of one plane on each side, and a face that ends in a whole plane can have very different values.", "The slab is bare and stoichiometric. A learned potential (PET-OMat) chose its cut and starting positions, from which r²SCAN relaxed it, with its middle held.", "The remaining notes are on the crystal's structure and ground state.", "In a wide-gap oxide of Ti, V, Nb, Ta, Mo or W, the gap in r²SCAN is typically 0 to 15% below the measured edge of absorption, by our tests."], "caution": "Some of these results are doubtful; see the notes after them.", "values": {"surface_energy_J_per_m2": null, "ionisation_energy_eV": null, "electron_affinity_eV": null}, "structure": {"cell": {"a": 5.576, "c": 11.302}, "sites": [["Ca", "1a", 0, 0, 0], ["Ca", "2d", "1/3", "2/3", 0.2349], ["Ca", "2d", "1/3", "2/3", 0.549], ["Nb", "2c", 0, 0, 0.3218], ["Nb", "2d", "1/3", "2/3", 0.894], ["O", "3e", 0.5, 0, 0], ["O", "6i", 0.1629, 0.8371, 0.8048], ["O", "6i", 0.1727, 0.8273, 0.3948]], "relaxed_in": "r²SCAN", "starting_structure": "a guess, made by putting other elements into another crystal's structure, and relaxing or resizing it with learned potentials", "slab": {"atoms": 144, "thickness_A": 17.8, "surface_cell": {"a": 5.58, "b": 18.58, "gamma": 81.4}}}, "ground_state": {"method": "r²SCAN", "program": "dft", "energy_above_hull_meV_per_atom": 94, "magnetic_order": "none"}, "notes_on_the_results": {"notes": ["More than 3.5 Å below the face, neighbouring atoms move 0.7 Å against each other as the slab relaxes, so it may no longer be a piece of this crystal. So its figures are unreliable, and none is given as a value.", "The cut breaks 17.6 Ca–O (2.33 to 2.86 Å) and 5.9 Nb–O (2.01 to 2.13 Å) bonds per nm², besides 3.9 Ca–O (3.11 Å) contacts, for the two new faces together."], "on_the_method": {"known_error": "None applies, since it gives no value."}}, "run_times": {"this_property": ["The learned potential PET-OMat, first guess at the structure, which DFT may not use (24 atoms): 11 s on 4 vCPUs (AMD EPYC).", "The learned potential PET-OMat, screening and relaxations of candidate slabs, 3 runs (at most 128 atoms): from 2.8 min (1 face) to 14 min (13 faces) on 16 vCPUs, summing to 20 min.", "r²SCAN relaxation in a fixed cell, 5 runs (cell with vacuum): from 26 s (48 atoms, 9 k-points, 6 steps) to 1.9 min (144 atoms, 3 k-points, 11 steps) on 16 vCPUs, summing to 5.0 min.", "r²SCAN relaxation in a fixed cell (24 atoms, 9 k-points, cell with vacuum, 6 steps): 21 s on 4 vCPUs (Intel Xeon).", "r²SCAN single point, 5 runs: from 8 s (24 atoms, 72 k-points) to 2.8 min (144 atoms, 8 k-points, cell with vacuum) on 16 vCPUs, summing to 5.8 min.", "r²SCAN single point, 5 runs: from 10 s (24 atoms, 9 k-points, cell with vacuum) to 25 s (48 atoms, 16 k-points, cell with vacuum) on 4 vCPUs (Intel Xeon), summing to 84 s.", "r²SCAN single point with band energies, 3 runs (cell with vacuum): from 20 s (48 atoms, 16 k-points, bands at 12 k-points) to 7.9 min (120 atoms, 8 k-points, bands at 18 k-points) on 16 vCPUs (Intel Xeon), summing to 16 min.", "r²SCAN single point with band energies (24 atoms, 36 k-points, bands at 1 k-point): 10 s on 4 vCPUs (Intel Xeon).", "HSE06 single point with band energies (24 atoms, 36 k-points, bands at 1 k-point): 31 s on 16 vCPUs (AMD EPYC).", "HSE06 single point (24 atoms, 9 k-points, cell with vacuum): 9 s on 16 vCPUs (AMD EPYC).", "Together these used 13 vCPU-hours.", "These runs were for 3 cuts of its faces together."]}}